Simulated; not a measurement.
{"property": "how strain changes a point defect's energies", "host": "polar orthorhombic HfO2", "formula": "HfO2", "defect": "N on a site of O paired with Ta on a site of Hf", "symbol": "N_O–Ta_Hf", "method": "Plane-wave PAW DFT, in a supercell of 144 sites with one k-point away from Γ, Gaussian smearing of 0.01 eV and no symmetry, at 0 K and without vibrations, dispersion or spin–orbit coupling. Each charge starts from its own lowest site, structure and spin, which a search of many sites, rebonded shapes and random moves had found in r²SCAN and HSE06, without strain and with an older build. HSE06 relaxed the atoms to 0.005 eV/Å without strain, and to 0.01 at each strain of the series. DD-r²SCAN and r²SCAN each moved the atoms again, without strain. Each method has its own lattice and elastic constants, and its cutoff's middle is 510 eV in HSE06, 570 eV in DD-r²SCAN and 570 eV in r²SCAN. DD-r²SCAN is a dielectric-dependent global hybrid on r²SCAN, whose 21.2% of exact exchange is the inverse of r²SCAN's optical permittivity. Each relaxed cell was searched for lower electronic states, with an open shell's net spin held. A strained one starts from the unstrained structure and magnetic order, so another form may come lower under strain. Dipoles come from the stress less the perfect supercell's, averaged over the defect's own symmetry. Charged formation energies have Kumagai and Oba's correction, with r²SCAN's static permittivity and its slope in the strain. Their dipoles take the band edge's own slope, in place of the program's estimated offset.", "known_error": "Against measurements, and as a share of their mean size, HSE06 missed the volumes of 12 dopants in Si, Ge, GaAs and diamond by 20% on average, the pressure shifts of 16 levels in Si, Ge, GaAs and InP by 19%, and the traceless dipoles of 6 defects in Si and diamond by 26%, with every clear sign right. Most of those levels' shifts are largely the band's own. No other host was checked, and so no oxide or nitride.", "definitions": "Strain and stress are positive in tension. The conventional cell's a lies along x and its b in the plane of x and y, and tensors are listed as xx, yy, zz, yz, xz and xy. The elastic dipole is minus the formation energy's slope in the strain, with the atoms' chemical potentials fixed. The relaxation volume is that energy's slope in the pressure, where 1 Å³ is 6.24 meV/GPa. It's the crystal's change of volume at a fixed number of sites. An atom's listed neighbours are only its nearest, and may leave out bonds that are over about a tenth longer. A charged defect's values depend on where its electrons go, and have the Fermi level tied to the valence band's top unless they name the conduction band. Where a strain splits either edge, dipoles and slopes take its mean, while the series takes the highest valence state and the lowest conduction one. Under biaxial strain the crystal is a film on the named plane with a free face, and under uniaxial stress a bar along the named direction with free sides, both by linear elasticity. The values hold only for the printed form and its copies under the host's symmetry. Any form on an unlike site or along an unlike bond wasn't strained, though it can lie close in energy and have slopes of the other sign.", "notes": ["By the search it can also take the charge -8, -6, -5, -4, -3, +2, +3, +4 and +6, at which it wasn't strained.", "All the methods share a supercell and k-point that needn't have the host's symmetry. Where an unpaired electron has nearly equal orbitals to choose from, that can pick one or turn the dipole."], "host_crystal": {"space_group": "Pca2_1", "a_b_c_Å": {"HSE06": [5.245, 5.034, 5.061], "DD-r²SCAN": [5.226, 5.017, 5.043], "r²SCAN": [5.246, 5.03, 5.059]}, "volume_per_atom_Å3": {"HSE06": 11.14, "DD-r²SCAN": 11.02, "r²SCAN": 11.12}, "bulk_modulus_GPa": {"HSE06": 222, "DD-r²SCAN": 235, "r²SCAN": 223}, "elastic_constants_in_HSE06_GPa": {"C11": 384, "C12": 146, "C13": 108, "C22": 425, "C23": 134, "C33": 416, "C44": 100, "C55": 93, "C66": 137}, "band_gap_eV": {"HSE06": 6.09, "DD-r²SCAN": 6.9, "r²SCAN": 4.94}, "gap_under_pressure_meV_per_GPa": {"HSE06": 8.8, "DD-r²SCAN": 11.3, "r²SCAN": 11.1}, "dipole_to_add_per_unit_charge_for_the_conduction_band_in_HSE06_eV": [-0.1, 2.9, 3.4, 0.0, 0.0, 0.0]}, "states": [{"charge": 1, "net_spin_μB": 1, "structure_in_HSE06": {"point_group_within_0.04_Å": "1", "in_words": "One Ta has 1 N at 2.00 Å and 6 O at 2.02 to 2.15 Å, and lies on a site of Hf, which in the perfect crystal has 7 neighbours at a mean 2.15 Å. One N has 1 Ta at 2.00 Å and 2 Hf at 2.25 Å, and lies on a site of O, which in the perfect crystal has 3 neighbours at a mean 2.10 Å. The largest moments, in μB, are 0.71 on N.", "nearest_atoms_Å": ["N -0.43 -0.83 -0.34", "Ta 0.44 0.83 0.35", "O 1.42 2.08 -0.89", "O -0.90 1.71 1.58", "O 2.12 -0.20 -0.30", "O 0.91 -0.22 2.07", "O -1.11 1.65 -0.88", "O 1.66 2.10 1.60", "Hf -2.24 -1.97 0.37", "Hf 0.07 -1.95 -2.23"]}, "Bader_charges_and_volumes_in_HSE06": "Ta +3.05 e and 8.9 Å³; N -1.24 e and 13.0 Å³; the perfect host's Hf +2.78 e and 9.7 Å³; the perfect host's O -1.39 e and 11.9 Å³", "elastic_dipole_eV": {"HSE06": [-0.9, -4.5, -2.4, 0.0, -0.9, 2.5], "DD-r²SCAN": [-1.2, -4.8, -2.6, 0.0, -0.9, 2.6], "r²SCAN": [-1.0, -4.2, -2.2, -0.1, -0.8, 2.4]}, "relaxation_volume_Å3": {"HSE06": -1.8, "DD-r²SCAN": -1.9, "r²SCAN": -1.7}, "relaxation_volume_with_the_Fermi_level_at_the_conduction_band_Å3": {"HSE06": -0.4, "DD-r²SCAN": 0.0, "r²SCAN": 0.1}, "slopes_of_the_formation_energy": {"meV_per_%_of_biaxial_strain": {"(0 0 1)": {"HSE06": 40, "DD-r²SCAN": 44, "r²SCAN": 38}}, "meV_per_%_of_strain_under_uniaxial_stress": {"[1 0 0]": {"HSE06": -8, "DD-r²SCAN": -7, "r²SCAN": -7}}}}, {"charge": 0, "net_spin_μB": 0, "structure_in_HSE06": {"point_group_within_0.1_Å": "1", "in_words": "One Ta has 1 N at 1.96 Å and 6 O at 1.97 to 2.22 Å, and lies on a site of Hf, which in the perfect crystal has 7 neighbours at a mean 2.15 Å. One N has 1 Ta at 1.96 Å and 3 Hf at 2.12 to 2.25 Å, and lies on a site of O, which in the perfect crystal has 4 neighbours at a mean 2.18 Å.", "nearest_atoms_Å": ["Ta -0.48 0.63 0.59", "N 0.48 -0.62 -0.59", "O -1.36 2.25 -0.09", "O -1.83 -0.29 1.84", "O 1.19 1.70 -0.05", "Hf -0.84 -1.65 -1.88", "O 0.01 1.66 2.36", "O 0.71 -0.66 1.91", "O -2.11 -0.29 -0.61", "Hf 1.74 0.65 -1.88", "Hf 2.08 -1.65 0.60"]}, "Bader_charges_and_volumes_in_HSE06": "Ta +3.01 e and 9.1 Å³; N -1.69 e and 12.2 Å³", "elastic_dipole_eV": {"HSE06": [-2.0, -3.1, -2.1, 0.8, 0.0, 1.2], "DD-r²SCAN": [-2.0, -3.0, -1.9, 0.8, 0.0, 1.3], "r²SCAN": [-1.7, -2.6, -1.7, 0.7, 0.1, 1.2]}, "relaxation_volume_Å3": {"HSE06": -1.7, "DD-r²SCAN": -1.5, "r²SCAN": -1.4}, "slopes_of_the_formation_energy": {"meV_per_%_of_biaxial_strain": {"(0 0 1)": {"HSE06": 39, "DD-r²SCAN": 38, "r²SCAN": 33}}, "meV_per_%_of_strain_under_uniaxial_stress": {"[1 0 0]": {"HSE06": 7, "DD-r²SCAN": 8, "r²SCAN": 6}}}}, {"charge": -1, "net_spin_μB": 1, "structure_in_HSE06": {"point_group_within_0.04_Å": "1", "in_words": "One N has 1 Ta at 2.04 Å and 3 Hf at 2.09 to 2.19 Å, and lies on a site of O, which in the perfect crystal has 4 neighbours at a mean 2.18 Å. One Ta has 1 N at 2.04 Å and 6 O at 2.07 to 2.34 Å, and lies on a site of Hf, which in the perfect crystal has 7 neighbours at a mean 2.15 Å. The largest moments, in μB, are 0.70 on Ta.", "nearest_atoms_Å": ["Ta -0.48 0.65 0.62", "N 0.48 -0.64 -0.63", "O -1.43 2.32 -0.13", "O -0.02 1.66 2.37", "Hf -0.87 -1.63 -1.88", "O -1.94 -0.29 1.87", "O 1.16 1.77 -0.17", "Hf 2.02 -1.62 0.58", "Hf 1.68 0.65 -1.90", "O 0.66 -0.74 1.95", "O -2.17 -0.34 -0.66"]}, "Bader_charges_and_volumes_in_HSE06": "N -1.74 e and 12.4 Å³; Ta +2.61 e and 10.6 Å³", "elastic_dipole_eV": {"HSE06": [-1.1, 4.0, 3.6, -0.3, -0.4, 2.2], "DD-r²SCAN": [-0.5, 4.8, 4.4, -0.4, -0.4, 2.2], "r²SCAN": [-0.5, 4.4, 4.0, -0.4, -0.4, 2.4]}, "relaxation_volume_Å3": {"HSE06": 1.4, "DD-r²SCAN": 1.9, "r²SCAN": 1.8}, "relaxation_volume_with_the_Fermi_level_at_the_conduction_band_Å3": {"HSE06": 0.0, "DD-r²SCAN": 0.1, "r²SCAN": 0.0}, "slopes_of_the_formation_energy": {"meV_per_%_of_biaxial_strain": {"(0 0 1)": {"HSE06": -8, "DD-r²SCAN": -16, "r²SCAN": -14}}, "meV_per_%_of_strain_under_uniaxial_stress": {"[1 0 0]": {"HSE06": 28, "DD-r²SCAN": 27, "r²SCAN": 26}}}}], "levels": [{"transition": "(+1/0)", "notes": ["These charges' lowest forms are different centres, on unlike sites, along unlike axes or with their parts exchanged. So this level and its shifts hold only if the defect can move from one to the other."], "above_the_valence_band_eV": {"HSE06": 1.61, "DD-r²SCAN": 2.12, "r²SCAN": 0.91}, "growth_of_its_distance_from_the_valence_band_meV_per_GPa": {"HSE06": 0, "DD-r²SCAN": 2, "r²SCAN": 2}, "growth_of_its_distance_from_the_conduction_band_meV_per_GPa": {"HSE06": 8, "DD-r²SCAN": 9, "r²SCAN": 10}}, {"transition": "(0/-1)", "above_the_valence_band_eV": {"HSE06": 5.07, "DD-r²SCAN": 5.47, "r²SCAN": 4.32}, "growth_of_its_distance_from_the_valence_band_meV_per_GPa": {"HSE06": 20, "DD-r²SCAN": 21, "r²SCAN": 20}, "growth_of_its_distance_from_the_conduction_band_meV_per_GPa": {"HSE06": -11, "DD-r²SCAN": -10, "r²SCAN": -9}}], "agreement_of_the_methods": "Each of the defect's volumes and slopes has 3 methods. Of the 11 that aren't close to zero, they agree on every sign, and their range is a median 14% of the largest size. They agree on the order of the charges' volumes.", "series_in_HSE06": {"hydrostatic_pressure": {"volume_change_%": [-1.5, 0.0, 1.5], "pressure_GPa": [3.48, 0.0, -3.15], "band_gap_eV": [6.121, 6.085, 6.062], "charge_+1": {"change_in_formation_energy_meV": [-40, 0, 31], "the_same_at_the_conduction_band_meV": [-5, 0, 8], "mean_distance_from_Ta_to_its_1_nearest_N_Å": [1.995, 1.999, 2.004], "mean_distance_from_N_to_its_1_nearest_Ta_Å": [1.995, 1.999, 2.004]}, "charge_0": {"change_in_formation_energy_meV": [-36, 0, 33], "mean_distance_from_Ta_to_its_1_nearest_N_Å": [1.963, 1.963, 1.962], "mean_distance_from_N_to_its_1_nearest_Ta_Å": [1.963, 1.963, 1.962]}, "charge_-1": {"change_in_formation_energy_meV": [32, 0, -30], "mean_distance_from_N_to_its_1_nearest_Ta_Å": [2.039, 2.036, 2.029], "mean_distance_from_Ta_to_its_1_nearest_N_Å": [2.039, 2.036, 2.029]}, "(+1/0)_between_different_centres_above_the_valence_band_eV": [1.614, 1.61, 1.612], "(0/-1)_above_the_valence_band_eV": [5.135, 5.066, 5.003]}, "biaxial_strain_on_(0 0 1)": {"strain_%": [-2.0, -1.0, 0.0, 1.0, 2.0], "stress_GPa": [-10.51, -5.04, 0.0, 4.52, 8.34], "volume_change_per_unit_strain": 1.42, "band_gap_eV": [6.093, 6.098, 6.085, 6.081, 6.102], "rise_of_the_valence_top_beyond_its_mean_slope_meV": [17, -2, 0, -3, -18], "charge_+1": {"change_in_formation_energy_meV": [-73, -45, 0, 32, 43], "the_same_at_the_conduction_band_meV": [-65, -32, 0, 28, 60], "mean_distance_from_Ta_to_its_1_nearest_N_Å": [1.983, 1.992, 1.999, 2.006, 2.013], "mean_distance_from_N_to_its_1_nearest_Ta_Å": [1.983, 1.992, 1.999, 2.006, 2.013]}, "charge_0": {"change_in_formation_energy_meV": [-85, -41, 0, 35, 58], "mean_distance_from_Ta_to_its_1_nearest_N_Å": [1.968, 1.965, 1.963, 1.959, 1.953], "mean_distance_from_N_to_its_1_nearest_Ta_Å": [1.968, 1.965, 1.963, 1.959, 1.953]}, "charge_-1": {"change_in_formation_energy_meV": [-19, 5, 0, -15, -51], "mean_distance_from_N_to_its_1_nearest_Ta_Å": [2.047, 2.044, 2.036, 2.022, 1.996], "mean_distance_from_Ta_to_its_1_nearest_N_Å": [2.047, 2.044, 2.036, 2.022, 1.996]}, "(+1/0)_between_different_centres_above_the_valence_band_eV": [1.598, 1.614, 1.61, 1.612, 1.625], "(0/-1)_above_the_valence_band_eV": [5.132, 5.112, 5.066, 5.017, 4.957]}, "uniaxial_stress_along_[1 0 0]": {"strain_%": [-1.0, 0.0, 1.0], "stress_GPa": [-3.36, 0.0, 3.11], "volume_change_per_unit_strain": 0.54, "band_gap_eV": [6.071, 6.085, 6.102], "charge_+1": {"change_in_formation_energy_meV": [6, 0, -12], "the_same_at_the_conduction_band_meV": [-8, 0, 5], "mean_distance_from_Ta_to_its_1_nearest_N_Å": [2.0, 1.999, 1.998], "mean_distance_from_N_to_its_1_nearest_Ta_Å": [2.0, 1.999, 1.998]}, "charge_0": {"change_in_formation_energy_meV": [-9, 0, 6], "mean_distance_from_Ta_to_its_1_nearest_N_Å": [1.965, 1.963, 1.959], "mean_distance_from_N_to_its_1_nearest_Ta_Å": [1.965, 1.963, 1.959]}, "charge_-1": {"change_in_formation_energy_meV": [-30, 0, 26], "mean_distance_from_N_to_its_1_nearest_Ta_Å": [2.042, 2.036, 2.028], "mean_distance_from_Ta_to_its_1_nearest_N_Å": [2.042, 2.036, 2.028]}, "(+1/0)_between_different_centres_above_the_valence_band_eV": [1.595, 1.61, 1.627], "(0/-1)_above_the_valence_band_eV": [5.045, 5.066, 5.086]}}, "run_times": ["HSE06 relaxation and search for lower states of the perfect supercell, in the DFT code (144 atoms): 43 s on one H200.", "HSE06 relaxation and search for lower states, in the DFT code, 3 runs (144 atoms): 42 to 60 s each on one H100.", "HSE06 relaxations and searches for lower states under strain of the perfect supercell, in the DFT code, 3 runs (144 atoms): 71 to 142 s each on one H200.", "HSE06 relaxations and searches for lower states under strain, in the DFT code, 3 runs (144 atoms): 274 to 420 s each on one H100.", "DD-r²SCAN relaxation and search for lower states of the perfect supercell, in the DFT code (144 atoms): 57 s on one H100.", "DD-r²SCAN relaxation and search for lower states, in the DFT code, 3 runs (144 atoms): 54 to 79 s each on one H100.", "r²SCAN relaxation and search for lower states of the perfect supercell, in the DFT code (144 atoms): 171 s on 16 vCPUs (AMD EPYC).", "r²SCAN relaxation and search for lower states, in the DFT code, 3 runs (144 atoms): 275 to 564 s each on 16 vCPUs (AMD EPYC 9755)."]}